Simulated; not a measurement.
{"material": "P6₃/mmc Nd(0001) on R-3m LaCuO₂(01-12)", "family": "metals on semiconductors and insulators", "design": {"substrate": "LaCuO2", "film": "Nd", "fit": 1}, "method": "One abrupt interface between two stoichiometric slabs in vacuum, at 0 K, with the film strained to the substrate. Indices are on the axes of each space group's standard setting. Each crystal was relaxed beforehand in r²SCAN+rVV10 in VASP. The learned potential PET-MAD ranked its faces and endings, and with D3 chose the arrangement, and but for magnetic metals and some other magnets set the film's thinning and inner displacements and each slab's far face, which DFT holds as they are. r²SCAN+rVV10 in our DFT code (PAW, 480 eV, dipole correction) relaxed up to 6 Å on each side of the interface, and the same atoms of each slab alone, for up to three pairs of endings. The values are those of the pair with the highest work of separation less the cost of its two cuts, which is the potential's less what the bare slabs gain in DFT. Band edges are those of the unstrained bulk crystals in HSE06, plus any spin–orbit shift from r²SCAN in VASP, lined up by the atoms' potentials in each slab's middle, and followed to the interface along any field there.", "check_against_measurements": {"summary": "The barriers were compared with published measurements on 249 pairs, whatever face was measured and with a pair's two barriers related by its measured gap, and were 0.45 eV off for electrons and 0.53 for holes (root mean square), with the largest misses on wide gaps. Their differences between two substrates under one metal beat predicting none, though for electrons only narrowly without the gaps of over 5 eV, but those between two metals on one substrate didn't: they were 0.44 eV off against 0.38, though 70% of those measured at 0.2 eV or more had the right sign. The works were compared with those of 62 pairs, mostly from liquid drops on ceramics or glass and then raised by 28% (the median by which the solid metals' calculated surface energies exceed their liquids' measured surface tensions), and were 0.76 J/m² too high on average, most of all on nitrides, SiC and diamond, and their differences were worse than predicting none (1.04 against 0.54 J/m²). The dipole is unchecked. Where two metals' barriers were calculated to differ by 0.65 eV or more, the measured difference was typically a third of that, so a ranking of metals is the calculation's, and may not hold in real contacts. The 25 electron barriers that were calculated at 0.6 eV or less, with 1.5 eV or more for holes, were 0.5 eV too low on average. About a fifth of the library was added after this comparison: most of its magnets, ordered alloys and semimetals, every crystal of over 24 atoms, and those with Pr, Nd or a noble gas. Eleven electron barriers with those metals, seven of them Cr's, were then 0.77 eV off, or 0.43 without Cr on BN, which was 2.2 eV too low. Three more were stopped unfinished.", "properties": {"electron barrier": {"bar": "missed, with an error in a change of substrate of 0.63 eV, against a bar of 0.40 and 1.31 for predicting no change", "least_change_taken_as_resolved": "0.65 eV"}, "hole barrier": {"bar": "missed, with an error in a change of substrate of 0.80 eV, against a bar of 0.40 and 1.71 for predicting no change", "least_change_taken_as_resolved": "0.8 eV"}}, "failed": {"a barrier's change between two metals on one substrate": "an error of 0.44 eV, against a bar of 0.40 and 0.38 for predicting no change", "work of separation": "an error in a change of 1.04 J/m², against a bar of 0.45 and 0.54 for predicting no change"}}, "known_limit": "Against measurements of liquid metals on crystals with a gap, this method's works of separation did worse than predicting no change. They are those of ideal, clean faces, and can be many times the measured ones, above all on diamond, SiC and nitrides. Our DFT code often warns that a k-mesh, which is shifted off Γ, lacks the crystal's symmetry. For 107 bulk crystals with that warning, the HSE06 gaps were within 0.1 eV of VASP's. Its effect on the slabs is untested.", "warnings": ["The 4f electrons of Nd are held in the core, as for a trivalent atom, by pslibrary's PAW files with an added f projector that was set by agreement with VASP.", "Nothing tests how far the two crystals would react in time, or whether this interface could be grown. Other faces, endings or oxygen contents can give very different values."], "caution": "Some of these results are doubtful; see the notes after them.", "substrate": {"formula": "LaCuO2", "space_group": "R-3m", "lattice_lengths_A": [3.832, 3.832, 16.906], "face": "(01-12)", "cells_in_the_ending": 1, "outer_planes_before_relaxing": "O, LaCu at 0.7 Å, O at 1.3 Å", "on_the_relaxed_bare_face": "each element's outermost atom lies at a depth of 0.0 Å for O, 0.5 Å for La and 0.6 Å for Cu", "hse06_gap_eV": 3.82, "r2scan_rvv10_gap_without_spin_orbit_coupling_eV": 2.72, "spin_orbit_coupling_included": true, "bare_ionisation_energy_eV": 5.32, "bare_electron_affinity_eV": 1.51}, "film": {"formula": "Nd", "space_group": "P6_3/mmc", "lattice_lengths_A": [3.691, 3.691, 11.843], "face": "(0001)", "cells_in_the_ending": 1, "outer_planes_before_relaxing": "Nd, Nd at 3.0 Å", "note": "The lattice lengths are the unstrained crystal's, and the bare levels the strained film's.", "bare_work_function_eV": 3.39}, "fit": "10 cells of Nd(0001) on 5 of LaCuO₂(01-12), with [14-50] along [4-3-11], in 116.0 Å² and 160 atoms; the film is strained by +0.7% and −2.4% in the plane and +0.8% along its normal", "values": {"electron_barrier_eV": 1.02, "hole_barrier_eV": 2.8, "work_of_separation_J_per_m2": 1.64, "shortest_distance_across_A": 2.28, "interface_dipole_eV": 0.86}, "standard_errors": {}, "definitions": {"electron_barrier_eV": "The substrate's conduction edge less the Fermi level.", "hole_barrier_eV": "The Fermi level less the substrate's valence edge.", "work_of_separation_J_per_m2": "The energy to part the interface into two relaxed slabs, with the film still strained.", "shortest_distance_across_A": "The shortest distance between an atom of the substrate and one of the film.", "interface_dipole_eV": "How far joining raises the film's levels against the substrate's, from where a common vacuum level puts them."}, "search": ["the learned potential PET-MAD, with D3's dispersion, relaxed 32 placings, and has a work of separation of 1.65 J/m² for this one", "LaCuO₂ ends, before relaxing and in one cell of its face, in O, LaCu at 0.7 Å, O at 1.3 Å", "Nd ends, before relaxing and in one cell of its face, in Nd, Nd at 3.0 Å", "the potential has no spin, and was given La in place of Nd"], "other_endings": [], "bonding": "shortest distance across 2.28 Å (Nd–O, the film's atom first); contacts within 1.17 times their covalent radii and 0.7 Å of both atoms' shortest: Nd–O 9.5 per nm² at 2.28–2.40 Å, Nd–Cu 4.3 per nm² at 2.81–3.04 Å", "structure": {"cell_A": [[-7.664, 6.054, 0.0], [-3.832, -12.108, 0.0], [0.0, 0.0, 40.96]], "symbols": "O La Cu O O La Cu O O La Cu O O La Cu O O La Cu O O La Cu O O La Cu O O La Cu O O La Cu O O La Cu O O La Cu O O La Cu O O La Cu O O La Cu O O La Cu O O La Cu O O La Cu O O La Cu O O La Cu O O La Cu O O La Cu O O La Cu O O La Cu O O La Cu O O La Cu O O La Cu O O La Cu O O La Cu O O La Cu O O La Cu O Nd Nd Nd Nd Nd Nd Nd Nd Nd Nd Nd Nd Nd Nd Nd Nd Nd Nd Nd Nd Nd Nd Nd Nd Nd Nd Nd Nd Nd Nd Nd Nd Nd Nd Nd Nd Nd Nd Nd Nd", "substrate_atoms": 120, "positions_from_the_learned_potential_A": [[-7.66, -1.4, 6.68], [-5.74, -0.2, 7.16], [-7.66, -3.09, 7.25], [-3.83, -4.81, 7.76], [-5.74, -0.2, 9.51], [-7.66, -4.87, 10.16], [-5.74, -1.87, 10.18], [-5.75, -3.55, 10.83], [-7.66, -4.99, 12.59], [-5.75, -3.64, 13.25], [-7.66, -0.61, 13.25], [-3.83, -2.29, 13.9], [-5.75, -3.78, 15.68], [-7.66, -2.43, 16.34], [-5.75, -5.45, 16.34], [-5.75, -1.07, 16.99], [-7.61, -2.5, 18.78], [-5.78, -1.07, 19.35], [-7.67, -4.16, 19.48], [-3.79, -5.85, 19.88], [-5.97, -0.82, 21.85], [-7.6, -5.84, 22.38], [-6.15, -2.48, 22.52], [-5.9, -4.21, 23.06], [-7.66, 4.65, 6.68], [-9.58, -6.26, 7.16], [-7.66, 2.96, 7.25], [-3.83, 1.24, 7.76], [-9.57, -6.25, 9.51], [-7.66, 1.18, 10.16], [-5.74, 4.19, 10.18], [-5.75, 2.51, 10.83], [-7.66, 1.06, 12.59], [-5.75, 2.42, 13.25], [-7.66, 5.44, 13.25], [-7.66, -8.34, 13.9], [-5.75, 2.28, 15.68], [-7.66, 3.63, 16.34], [-5.75, 0.6, 16.34], [-9.58, -7.13, 16.99], [-7.65, 3.65, 18.77], [-9.58, -7.13, 19.39], [-7.7, 1.94, 19.25], [-3.86, 0.22, 20.15], [-9.56, -7.15, 21.87], [-7.71, 0.82, 22.17], [-5.79, 3.42, 22.83], [-5.62, 1.75, 23.7], [-3.83, -1.4, 6.68], [-1.91, -0.2, 7.16], [-3.83, -3.09, 7.25], [-7.66, 1.24, 7.76], [-1.91, -0.2, 9.51], [-3.83, -4.87, 10.16], [-1.91, -1.87, 10.18], [-1.92, -3.55, 10.83], [-3.83, -4.99, 12.59], [-1.92, -3.64, 13.25], [-3.83, -0.61, 13.25], [-7.66, 3.77, 13.9], [-1.92, -3.78, 15.68], [-3.83, -2.43, 16.34], [-1.92, -5.45, 16.34], [-1.92, -1.07, 16.99], [-3.87, -2.44, 18.79], [-1.93, -1.12, 19.4], [-3.84, -4.17, 19.25], [-7.75, 0.28, 19.89], [-1.93, -1.12, 21.83], [-3.88, -5.38, 22.16], [-1.46, -2.35, 23.37], [-2.01, -4.27, 23.03], [-7.66, -7.46, 6.68], [-5.74, -6.26, 7.16], [-3.83, 2.96, 7.25], [-3.83, -10.87, 7.76], [-5.74, -6.25, 9.51], [-3.83, 1.18, 10.16], [-5.74, -7.92, 10.18], [-5.75, -9.6, 10.83], [-3.83, 1.06, 12.59], [-5.75, -9.69, 13.25], [-7.66, -6.67, 13.25], [-3.83, -8.34, 13.9], [-5.75, -9.83, 15.68], [-7.66, -8.48, 16.34], [-1.92, 0.6, 16.34], [-5.75, -7.13, 16.99], [-7.7, -8.56, 18.8], [-5.73, -7.29, 19.41], [-3.87, 1.9, 19.49], [-3.88, -11.93, 20.12], [-5.65, -6.99, 21.86], [-3.83, -0.03, 22.45], [-4.96, -8.13, 23.29], [-2.11, 0.87, 24.1], [-3.83, -7.46, 6.68], [-9.58, -0.2, 7.16], [-3.83, -9.14, 7.25], [-7.66, -4.81, 7.76], [-9.57, -0.2, 9.51], [-3.83, -10.93, 10.16], [-9.58, -1.87, 10.18], [-9.58, -3.55, 10.83], [-3.83, -11.04, 12.59], [-9.58, -3.64, 13.25], [-3.83, -6.67, 13.25], [-7.66, -2.29, 13.9], [-9.58, -3.78, 15.68], [-3.83, -8.48, 16.34], [-9.58, -5.45, 16.34], [-9.58, -1.07, 16.99], [-3.83, -8.61, 18.77], [-9.57, -1.26, 19.47], [-3.76, -10.24, 19.51], [-7.56, -5.88, 20.04], [-9.51, -0.78, 22.0], [-3.85, -11.93, 22.5], [-9.54, -3.84, 21.06], [-9.89, -4.73, 24.06], [-3.31, 0.88, 34.28], [-3.96, -1.15, 31.47], [-5.85, -1.4, 28.67], [-5.64, -3.47, 25.27], [-6.76, 2.09, 34.28], [-7.41, 0.06, 31.47], [-9.42, -0.34, 28.08], [-9.45, -2.42, 23.58], [-7.91, -7.6, 34.28], [-4.73, 2.48, 31.47], [-6.95, 2.24, 28.44], [-6.24, 0.05, 25.57], [-5.23, -5.18, 34.28], [-5.88, -7.2, 31.47], [-7.89, -7.46, 28.26], [-3.57, 2.64, 24.79], [-2.54, -2.75, 34.28], [-3.19, -4.78, 31.47], [-5.25, -5.02, 28.29], [-4.9, -6.97, 25.94], [-7.52, 5.72, 34.28], [-8.18, 3.69, 31.47], [-2.51, -2.5, 28.42], [-2.05, -4.47, 25.34], [-8.67, -3.96, 34.28], [-9.33, -5.99, 31.47], [-11.25, -6.18, 28.41], [-6.98, 3.44, 25.65], [-5.99, -1.54, 34.28], [-6.64, -3.57, 31.47], [-8.69, -3.53, 28.05], [-8.71, -5.8, 25.79], [-4.46, -8.81, 34.28], [-5.11, -10.84, 31.47], [-3.47, 1.18, 28.16], [-2.51, -0.79, 25.8], [-9.44, -0.33, 34.28], [-10.09, -2.36, 31.47], [-4.47, -8.55, 28.99], [-4.13, -10.22, 25.65]], "relaxed_positions_A": [[-7.66, -1.4, 6.68], [-5.74, -0.2, 7.16], [-7.66, -3.09, 7.25], [-3.83, -4.81, 7.76], [-5.74, -0.2, 9.51], [-7.66, -4.87, 10.16], [-5.74, -1.87, 10.18], [-5.75, -3.55, 10.83], [-7.66, -4.99, 12.59], [-5.75, -3.64, 13.25], [-7.66, -0.61, 13.25], [-3.83, -2.29, 13.9], [-5.75, -3.78, 15.68], [-7.66, -2.43, 16.34], [-5.75, -5.45, 16.34], [-5.75, -1.07, 16.99], [-7.62, -2.61, 18.76], [-5.79, -1.18, 19.38], [-7.65, -4.27, 19.47], [-3.79, -5.94, 19.9], [-6.01, -1.24, 21.77], [-7.56, -6.1, 22.41], [-6.17, -2.85, 22.57], [-5.89, -4.53, 23.23], [-7.66, 4.65, 6.68], [-9.58, -6.26, 7.16], [-7.66, 2.96, 7.25], [-3.83, 1.24, 7.76], [-9.57, -6.25, 9.51], [-7.66, 1.18, 10.16], [-5.74, 4.19, 10.18], [-5.75, 2.51, 10.83], [-7.66, 1.06, 12.59], [-5.75, 2.42, 13.25], [-7.66, 5.44, 13.25], [-7.66, -8.34, 13.9], [-5.75, 2.28, 15.68], [-7.66, 3.63, 16.34], [-5.75, 0.6, 16.34], [-9.58, -7.13, 16.99], [-7.65, 3.51, 18.75], [-9.58, -7.23, 19.43], [-7.68, 1.83, 19.32], [-3.86, 0.1, 20.24], [-9.65, -7.04, 21.8], [-7.65, 0.5, 22.37], [-6.13, 3.96, 23.43], [-5.54, 0.69, 24.02], [-3.83, -1.4, 6.68], [-1.91, -0.2, 7.16], [-3.83, -3.09, 7.25], [-7.66, 1.24, 7.76], [-1.91, -0.2, 9.51], [-3.83, -4.87, 10.16], [-1.91, -1.87, 10.18], [-1.92, -3.55, 10.83], [-3.83, -4.99, 12.59], [-1.92, -3.64, 13.25], [-3.83, -0.61, 13.25], [-7.66, 3.77, 13.9], [-1.92, -3.78, 15.68], [-3.83, -2.43, 16.34], [-1.92, -5.45, 16.34], [-1.92, -1.07, 16.99], [-3.88, -2.56, 18.76], [-1.93, -1.27, 19.46], [-3.85, -4.27, 19.26], [-7.72, 0.19, 20.0], [-1.86, -1.37, 21.87], [-3.84, -5.55, 22.24], [-1.07, -2.61, 23.42], [-1.94, -4.45, 23.15], [-7.66, -7.46, 6.68], [-5.74, -6.26, 7.16], [-3.83, 2.96, 7.25], [-3.83, -10.87, 7.76], [-5.74, -6.25, 9.51], [-3.83, 1.18, 10.16], [-5.74, -7.92, 10.18], [-5.75, -9.6, 10.83], [-3.83, 1.06, 12.59], [-5.75, -9.69, 13.25], [-7.66, -6.67, 13.25], [-3.83, -8.34, 13.9], [-5.75, -9.83, 15.68], [-7.66, -8.48, 16.34], [-1.92, 0.6, 16.34], [-5.75, -7.13, 16.99], [-7.7, -8.71, 18.8], [-5.71, -7.41, 19.44], [-3.87, 1.75, 19.51], [-3.94, -12.0, 20.02], [-5.61, -7.19, 21.85], [-3.9, -0.47, 22.56], [-5.21, -8.36, 23.39], [-2.48, 0.55, 24.34], [-3.83, -7.46, 6.68], [-9.58, -0.2, 7.16], [-3.83, -9.14, 7.25], [-7.66, -4.81, 7.76], [-9.57, -0.2, 9.51], [-3.83, -10.93, 10.16], [-9.58, -1.87, 10.18], [-9.58, -3.55, 10.83], [-3.83, -11.04, 12.59], [-9.58, -3.64, 13.25], [-3.83, -6.67, 13.25], [-7.66, -2.29, 13.9], [-9.58, -3.78, 15.68], [-3.83, -8.48, 16.34], [-9.58, -5.45, 16.34], [-9.58, -1.07, 16.99], [-3.79, -8.67, 18.74], [-9.55, -1.35, 19.54], [-3.71, -10.31, 19.47], [-7.55, -6.0, 20.01], [-9.55, -0.98, 22.04], [-3.92, -11.97, 22.41], [-9.47, -3.98, 21.13], [-10.25, -4.81, 24.3], [-4.01, 0.42, 34.45], [-4.66, -1.61, 31.64], [-6.6, -1.95, 28.92], [-5.78, -3.88, 25.43], [-7.46, 1.63, 34.45], [-8.11, -0.4, 31.64], [-10.16, -0.76, 28.43], [-9.66, -2.55, 23.73], [-8.61, -8.06, 34.45], [-5.43, 2.02, 31.64], [-7.53, 1.56, 28.74], [-6.52, -0.44, 25.77], [-5.92, -5.64, 34.45], [-6.58, -7.67, 31.64], [-8.53, -8.04, 28.49], [-4.05, 2.28, 24.89], [-3.24, -3.22, 34.45], [-3.89, -5.24, 31.64], [-6.04, -5.56, 28.72], [-5.11, -7.24, 25.97], [-8.22, 5.26, 34.45], [-8.87, 3.23, 31.64], [-3.25, -3.19, 28.5], [-2.18, -4.75, 25.4], [-9.37, -4.43, 34.45], [-10.02, -6.46, 31.64], [-11.97, -6.72, 28.54], [-7.18, 3.25, 25.94], [-6.69, -2.0, 34.45], [-7.34, -4.03, 31.64], [-9.33, -4.06, 28.33], [-8.95, -6.11, 25.74], [-5.16, -9.27, 34.45], [-5.81, -11.3, 31.64], [-4.08, 0.5, 28.49], [-2.82, -1.23, 25.84], [-10.14, -0.79, 34.45], [-10.79, -2.82, 31.64], [-5.14, -9.18, 28.87], [-4.51, -10.56, 25.57]], "largest_force_eV_per_A": 0.079}, "notes_on_the_results": {"warnings": ["The joined cell has rearranged, moving an atom of Cu in LaCuO₂ by 1.7 Å and an atom of Nd in Nd by 3.4 Å, and another search could end elsewhere.", "The crystals have begun to react or mix, and the values include that. These atoms have lost at least half of their shortest bonds to their own crystal, and are bonded to the other: 3 Cu of LaCuO₂ (from O to Nd) and 4 O of LaCuO₂ (from Cu to Nd).", "Alone, the slab of Nd has rearranged, moving an atom of Nd by 1.6 Å, much as in the joined cell. Its bare levels are that slab's, and the work is measured against it.", "In the joined cell, through much of the slab of Nd, some distances between neighbours have changed by about 0.5 Å beyond any strain, so it may no longer have the structure that is named."]}, "run_times": ["structure search with the learned potential PET-MAD and D3 (160 atoms): 326 s on 16 vCPUs (AMD EPYC).", "r²SCAN+rVV10 potentials and edges of a bulk crystal in our DFT code (4 atoms): 9 s on 16 vCPUs (Intel Xeon).", "HSE06 band edges of a bulk crystal in our DFT code (4 atoms): 7 s on 16 vCPUs (AMD EPYC).", "r²SCAN+rVV10 relaxation of a slab in our DFT code, 4 runs (120 to 160 atoms): 146 to 4,170 s each on 16 vCPUs (AMD EPYC, Intel Xeon).", "r²SCAN+rVV10 single point of a slab in our DFT code (160 atoms): 440 s on 60 vCPUs (Intel Xeon).", "r²SCAN+rVV10 single point of a slab in our DFT code (120 atoms): 319 s on 16 vCPUs (AMD EPYC).", "r²SCAN+rVV10 relaxation of a slab in our DFT code (40 atoms): 594 s on 16 vCPUs (Intel Xeon).", "r²SCAN+rVV10 single point of a slab in our DFT code (40 atoms): 248 s on 16 vCPUs (Intel Xeon)."]}